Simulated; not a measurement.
{"film": "amorphous In–Ga–Zn oxide (In:Ga:Zn = 4:2:3)", "defect": "an oxygen vacancy", "series": "Oxygen vacancies in amorphous In–Ga–Zn oxide (In:Ga:Zn = 4:2:3), from site to site", "method": "Plane-wave PAW DFT in our DFT code, at the one k-point (¼, ¼, ¼) and at the film's own fixed lattice. r²SCAN found the structures, with the middle of a smooth cutoff at 330 eV in the searches and then at 540 eV. HSE06, DD-PBE0 and HISS are single points at those structures, at 510 eV. DD-PBE0 has 1/ε∞ = 0.267 of exact exchange, by the film's calculated ε∞, and HISS is a double range-separated hybrid. An even number of electrons was relaxed without spin, and then tested for a lower magnetic state in r²SCAN, but in the hybrids only at saddles with a narrow gap. \"HSE06, relaxed\" is no single point, but has each structure converged again in HSE06. At each charge DFT relaxed starting structures about the site, and for a full shell that stayed there a learned potential proposed more. The lowest form at the site was taken, which needn't be the lowest in the cell. Where hops were searched, it then settled, step by step, into any lower minimum that it reaches with its electrons kept, either over less than 0.2 eV or, if that minimum is no hop away, by a way no higher than its lowest hop. Values are for the settled form unless they say otherwise. A vacancy lies at that O site of the perfect film which is left over when all O are matched to those by the least movement, so it can move while trapped electrons stay on some of the same metals. An ionised one often settles at another site, and its main level then includes that move. Annealing, which wasn't done, would let an ionised one find lower sites and the glass close up further about it, and so raise its levels. A hop moves an O or H by over 1.5 Å to another site, or changes what an H is bonded to. It keeps any trapped electrons at every minimum and saddle on its way, and in r²SCAN has a barrier back of at least 0.15 eV. Its barrier is r²SCAN's highest saddle over the start, with no zero-point energy or correction for images. Where it has several, those within 0.1 eV of that one were tested too, and some lower ones, as where its prefactor is large. Its rate adds the waiting time over any of them that lengthens the wait by a quarter or more in some method. An untested one may still be the slowest. A rate is along that one way, and counts no time in any minimum but the start. A hop's end may fall further. A single hop may be undone, so these aren't the activation energies of diffusion. Climbing-image nudged elastic bands (NEBs) ran towards the likeliest neighbouring minima. A saddle was sought at each hump, and any that converged was relaxed down both sides, until saddles, or NEBs with no hump, joined the two ends, or a few rounds had run. The lowest hops found are given, with each sort of end in turn. Rates are from harmonic transition-state theory with quantum modes and no thermal expansion, times Skodje and Truhlar's tunnelling factor for a parabolic barrier. A prefactor is one saddle's rate divided by exp(−barrier/kT), so it includes the zero-point energy, which the barrier leaves out. Every method's rate has r²SCAN's prefactor, in which any other mode within 15 cm⁻¹ of zero counts as 15. The modes are the whole cell's, at the lower cutoff. Structures and charges are r²SCAN's. In, Ga and Zn count as bonded to O within 2.65, 2.35 and 2.5 Å, and to H within 2.45, 2.2 and 2.25. A bond to O is broken or made if it passes that by 0.15 Å on both sides. Coordinates are in Å from the O, the vacant site, the H or the middle of two H.", "film's_making": "The film is modelled by 6 cubic, periodic and stoichiometric cells of 168 atoms, with no surface and no hydrogen of their own. A learned potential cooled each from a melt, at 10 K/ps from 1,900 to 700 K, at no pressure. 2 more of this film's cells were dropped for beginning to crystallise. r²SCAN relaxed the cells to zero pressure, though a cube keeps a shear stress of about 1 GPa, and aged them: it put a vacancy (neutral, and +2) or a proton at each O, or a hydride beside each metal atom, relaxed, undid that and relaxed again, and kept any form that was over 0.04 eV lower with no O–O or metal–metal bond. A wider search can still find lower ones. A sputtered or ALD film isn't made so, and its structure may differ.", "known_errors": "At 34 sites r²SCAN's search was repeated with twice the effort and another seed. Of their 50 lowest barriers, 37 stayed within 0.05 eV. The rest moved by a median of 24%, and three several-fold, mostly as the defect began in another form. At the full cutoff and with opposite finite differences, 12 hops' r²SCAN prefactors moved by 0.08 of a decade (root mean square; 20%), but the harmonic approximation itself wasn't tested. Converged again in cells eight times as large, in r²SCAN at the lower cutoff, 61 barriers moved by 0.10 eV (root mean square; 12% of their mean), and most where the defect rearranges the film widely. Nine more had saddles whose filled level lay over r²SCAN's conduction edge or within 0.3 eV of it, and at least four of those ionised. Even with their electrons kept at the defect, the nine fell by 25% on average (17% in HSE06 at those structures), and two by over 75%. At the same structures, 31 r²SCAN barriers differed in VASP by 0.05 eV (root mean square; 6%). Against the RPA at the same structures, 36 barriers of defects with H were on average 12% lower in r²SCAN, and 7 to 8% in HSE06 and DD-PBE0, while HISS's scattered by 12%. For 24 of bare vacancies, the root mean square difference was 5% in HSE06 and DD-PBE0, 10% in r²SCAN and 14% in HISS. ", "lab_check": "We found no measured barrier or rate that is known to be this defect's, so these values are unchecked. Models of films' anneals and transistors' drift that were built on like calculations have missed their tests against measurements.", "cell": {"atoms": "In32 Ga16 Zn24 O96", "side_Å": 13.0, "film's_density_g/cm³": 6.04}, "site": "cell 3, site 149 (In3Zn), an O that was chosen at random, apart from its cell's others, but its defect then led to a lower form of the cell, in which it needn't be a typical one", "charges": [{"charge": "+2", "start": {"vacant_O_site_in_the_perfect_film,_which_isn't_the_chosen_one": {"its_metals_(and_how_many_O_each_has)": "Zn at 1.92 Å (4 O), In at 2.13 Å (5 O), In at 2.16 Å (6 O)", "Bader_charge_e": -1.29, "electron's_potential_energy_over_the_mean_at_O_eV": 0.32}}, "search": "19 relaxations at neighbouring places, 32 NEBs and 36 saddles", "hops": [{"hop": "the vacancy moves", "saddles_on_the_way": 3, "film's_change": {"furthest_move": "O by 2.55 Å", "move_over_0.5_Å": "3 O and 2 Zn", "bonds_broken": "2 In–O and 2 Zn–O", "bonds_made": "3 In–O"}, "saddle": {"its_unstable_mode_moves_most": "O", "moving_O's_metals": "Zn at 1.86 Å (4 O), Zn at 1.95 Å (4 O), In at 2.21 Å (6 O)", "atoms_within_3.5_Å_of_the_moving_O_xyz": "O 0.00 0.00 0.00; Zn -0.79 -0.71 -1.53; Zn -1.20 0.51 1.44; In 1.91 0.87 0.70; O 0.30 1.61 2.03; O 2.42 -1.26 0.78; O -2.80 -0.38 -1.27; In 0.95 -2.40 1.73; O 1.65 2.67 -0.35; O -0.39 -2.49 -2.02; O -2.86 1.35 1.02; In -0.22 3.25 -0.93", "imaginary_wavenumber_cm⁻¹": 94}, "end": {"metals_about_the_emptied_site": "In2Zn2"}, "end_over_the_start_eV": {"r²SCAN": 0.11, "HSE06": 0.19, "DD-PBE0": 0.21, "HISS": 0.29, "HSE06, relaxed": 0.19}, "barrier_eV": {"r²SCAN": 0.48, "HSE06": 0.57, "DD-PBE0": 0.59, "HISS": 0.71, "HSE06, relaxed": 0.56}, "barrier's_range_across_methods": {"eV": 0.23, "percent_of_their_mean": 40}, "zero-point_change_eV": -0.04, "rates": {"100 °C": {"prefactor_THz": 48.0, "log10_of_the_rate_per_second": {"r²SCAN": 7.2, "HSE06": 6.0, "DD-PBE0": 5.8, "HISS": 4.0, "HSE06, relaxed": 6.1}, "range_in_decades": 3.2}, "250 °C": {"prefactor_THz": 41.0, "log10_of_the_rate_per_second": {"r²SCAN": 9.0, "HSE06": 8.2, "DD-PBE0": 8.0, "HISS": 6.7, "HSE06, relaxed": 8.2}, "range_in_decades": 2.3}, "400 °C": {"prefactor_THz": 39.0, "log10_of_the_rate_per_second": {"r²SCAN": 10.0, "HSE06": 9.3, "DD-PBE0": 9.2, "HISS": 8.2, "HSE06, relaxed": 9.4}, "range_in_decades": 1.8}}}, {"hop": "the vacancy moves", "saddles_on_the_way": 2, "film's_change": {"furthest_move": "O by 2.10 Å", "move_over_0.5_Å": "4 O and 1 Ga", "bonds_broken": "1 In–O, 1 Ga–O and 2 Zn–O", "bonds_made": "3 In–O, 1 Ga–O and 1 Zn–O"}, "saddle": {"its_unstable_mode_moves_most": "O", "moving_O's_metals": "In at 2.02 Å (5 O), In at 2.03 Å (5 O)", "atoms_within_3.5_Å_of_the_moving_O_xyz": "O 0.00 0.00 0.00; In -1.39 1.46 -0.10; In 0.87 -0.80 1.65; Ga 1.43 1.16 -1.61; O -0.36 1.19 -2.12; O 1.89 -0.61 -1.85; In -0.23 -0.97 -2.60; O -0.89 -0.26 2.83; O 2.91 -0.70 1.03; Zn -2.17 -2.66 -0.39; O 1.00 -2.92 1.53", "imaginary_wavenumber_cm⁻¹": 154}, "end": {"metals_about_the_emptied_site": "In2Ga"}, "end_over_the_start_eV": {"r²SCAN": -0.18, "HSE06": -0.05, "DD-PBE0": -0.03, "HISS": 0.09, "HSE06, relaxed": -0.06}, "barrier_eV": {"r²SCAN": 0.65, "HSE06": 0.7, "DD-PBE0": 0.72, "HISS": 0.83, "HSE06, relaxed": 0.68}, "barrier's_range_across_methods": {"eV": 0.18, "percent_of_their_mean": 25}, "zero-point_change_eV": -0.04, "rates": {"100 °C": {"prefactor_THz": 240.0, "log10_of_the_rate_per_second": {"r²SCAN": 5.6, "HSE06": 4.9, "DD-PBE0": 4.7, "HISS": 3.2, "HSE06, relaxed": 5.1}, "range_in_decades": 2.4}, "250 °C": {"prefactor_THz": 210.0, "log10_of_the_rate_per_second": {"r²SCAN": 8.0, "HSE06": 7.6, "DD-PBE0": 7.4, "HISS": 6.3, "HSE06, relaxed": 7.7}, "range_in_decades": 1.7}, "400 °C": {"prefactor_THz": 200.0, "log10_of_the_rate_per_second": {"r²SCAN": 9.4, "HSE06": 9.1, "DD-PBE0": 8.9, "HISS": 8.1, "HSE06, relaxed": 9.2}, "range_in_decades": 1.3}}}, {"hop": "the vacancy moves", "saddles_on_the_way": 2, "film's_change": {"furthest_move": "O by 2.32 Å", "move_over_0.5_Å": "4 O and 1 Zn", "bonds_broken": "1 In–O and 3 Zn–O", "bonds_made": "2 In–O and 1 Zn–O"}, "saddle": {"its_unstable_mode_moves_most": "O", "moving_O's_metals": "In at 2.08 Å (5 O), In at 2.09 Å (5 O), Zn at 2.41 Å (5 O)", "atoms_within_3.5_Å_of_the_moving_O_xyz": "O 0.00 0.00 0.00; In 1.40 -0.06 1.53; In -0.73 0.98 -1.70; Zn 1.27 -1.58 -1.29; O -0.53 -1.33 -2.10; O 1.89 -1.97 0.54; In -1.68 -2.16 -0.57; O 1.25 2.11 1.77; Zn -2.42 0.22 1.99; O -0.44 3.03 -1.19; O -2.86 -1.51 0.93; In 1.30 3.13 -0.03", "imaginary_wavenumber_cm⁻¹": 109}, "end": {"metals_about_the_emptied_site": "In3Zn"}, "end_over_the_start_eV": {"r²SCAN": 0.3, "HSE06": 0.46, "DD-PBE0": 0.48, "HISS": 0.57, "HSE06, relaxed": 0.45}, "barrier_eV": {"r²SCAN": 0.77, "HSE06": 0.85, "DD-PBE0": 0.86, "HISS": 0.9, "HSE06, relaxed": 0.86}, "barrier's_range_across_methods": {"eV": 0.13, "percent_of_their_mean": 15}, "zero-point_change_eV": -0.03, "rates": {"100 °C": {"prefactor_THz": 96.0, "log10_of_the_rate_per_second": {"r²SCAN": 3.6, "HSE06": 2.5, "DD-PBE0": 2.4, "HISS": 1.8, "HSE06, relaxed": 2.4}, "range_in_decades": 1.7}, "250 °C": {"prefactor_THz": 89.0, "log10_of_the_rate_per_second": {"r²SCAN": 6.5, "HSE06": 5.8, "DD-PBE0": 5.7, "HISS": 5.3, "HSE06, relaxed": 5.7}, "range_in_decades": 1.2}, "400 °C": {"prefactor_THz": 86.0, "log10_of_the_rate_per_second": {"r²SCAN": 8.2, "HSE06": 7.6, "DD-PBE0": 7.5, "HISS": 7.2, "HSE06, relaxed": 7.5}, "range_in_decades": 1.0}}}]}, {"charge": "0", "start": {"vacant_O_site_in_the_perfect_film": {"its_metals_(and_how_many_O_each_has)": "Zn at 1.92 Å (4 O), In at 2.18 Å (6 O), In at 2.34 Å (6 O), In at 2.36 Å (6 O)", "Bader_charge_e": -1.29, "electron's_potential_energy_over_the_mean_at_O_eV": 0.26}, "trapped_electrons": {"of_the_highest_filled_level": "Zn with 3 O has 20% (and gains 0.45 e), In with 4 O has 20% (and gains 0.66 e)", "closest_of_those_metals": "Zn–In at 2.72 Å, against 3.21 in the perfect film"}}, "search": "13 relaxations at neighbouring places, 11 NEBs and 16 saddles", "ionising": "It can give electrons to the conduction band. In r²SCAN the lowest such way found has its top 0.41 eV over the start. That is only an upper bound, and has no rate, since the band lies well over its true edge at this k-point. That way is lower than any hop that was found at this charge, so in r²SCAN it would probably ionise first.", "hops": [{"hop": "the vacancy moves", "saddles_on_the_way": 1, "film's_change": {"furthest_move": "O by 3.28 Å", "move_over_0.5_Å": "1 O", "bonds_broken": "3 In–O and 1 Zn–O", "bonds_made": "3 In–O and 1 Zn–O"}, "saddle": {"its_unstable_mode_moves_most": "O", "moving_O's_metals": "Zn at 2.02 Å (4 O), In at 2.16 Å (5 O), Zn at 2.18 Å (4 O), In at 2.18 Å (6 O)", "atoms_within_3.5_Å_of_the_moving_O_xyz": "O 0.00 0.00 0.00; Zn -1.36 -0.70 1.32; In 2.13 -0.10 0.37; Zn -0.58 -1.74 -1.18; In -0.12 1.95 -0.96; O -0.83 -2.43 0.64; O 1.97 1.81 -0.49; O -1.34 2.66 0.89; O -3.00 0.15 0.97; O 2.21 -2.24 0.42; O -2.06 1.71 -1.90; O -2.64 -1.38 -1.42", "imaginary_wavenumber_cm⁻¹": 89}, "end": {"trapped_electrons": {"of_the_highest_filled_level": "Zn with 3 O has 17% (and gains 0.46 e), In with 4 O has 10% (and gains 0.36 e), In with 4 O has 7% (and gains 0.26 e)", "closest_of_those_metals": "Zn–In at 2.81 Å, against 3.09 in the perfect film"}, "metals_about_the_emptied_site": "In3Zn"}, "end_over_the_start_eV": {"r²SCAN": 0.59, "HSE06": 0.61, "DD-PBE0": 0.63, "HISS": 0.73, "HSE06, relaxed": 0.6}, "barrier_eV": {"r²SCAN": 1.66, "HSE06": 1.91, "DD-PBE0": 2.02, "HISS": 2.37, "HSE06, relaxed": 1.93}, "barrier's_range_across_methods": {"eV": 0.71, "percent_of_their_mean": 36}, "zero-point_change_eV": -0.07, "rates": {"100 °C": {"prefactor_THz": 240.0, "log10_of_the_rate_per_second": {"DD-PBE0": -12.9, "HISS": -17.6}, "range_in_decades": 4.7}, "250 °C": {"prefactor_THz": 200.0, "log10_of_the_rate_per_second": {"DD-PBE0": -5.2, "HISS": -8.5}, "range_in_decades": 3.4}, "400 °C": {"prefactor_THz": 180.0, "log10_of_the_rate_per_second": {"DD-PBE0": -0.9, "HISS": -3.5}, "range_in_decades": 2.6}}, "notes": ["At the saddle, in r²SCAN, HSE06 and relaxed HSE06, the highest filled level lies over the conduction edge or within 0.3 eV of it, so in a larger cell the band may take its electrons.", "At the saddle, the program warns of gap_may_close in relaxed HSE06."]}]}], "note_on_the_runs": "A run of rough relaxations has up to four, with the time of all and the steps of the longest.", "run_times": ["rough r²SCAN relaxations of a search, in our DFT code, 30 runs (167 atoms): 53 to 529 s each on 8 vCPUs (AMD EPYC).", "rough r²SCAN bands, with their saddles and descents, in our DFT code, 180 runs (167 atoms): 113 to 1,795 s each on 8 vCPUs (AMD EPYC, Intel Xeon).", "r²SCAN saddle search and single point, in our DFT code, 5 runs (167 atoms): 315 to 550 s each on 8 vCPUs (AMD EPYC).", "single points in HSE06, DD-PBE0, HISS, with the search for lower states, in our DFT code, 8 runs (167 atoms): 36 to 158 s each on one H200.", "HSE06 saddle search and single point, in our DFT code, 4 runs (167 atoms): 26 to 36 s each on one H200.", "r²SCAN relaxation and single point, in our DFT code, 4 runs (167 atoms): 233 to 276 s each on 8 vCPUs (AMD EPYC).", "HSE06 relaxation and single point, in our DFT code, 4 runs (167 atoms): 21 to 23 s each on one H200.", "the whole cell's rough r²SCAN force constants, by finite differences, in our DFT code, 6 runs (167 atoms): 151 to 188 s each on one H200.", "the whole cell's rough r²SCAN force constants, by finite differences, in our DFT code (167 atoms): 184 s on one H100.", "single points in r²SCAN, HSE06, DD-PBE0, HISS, with the search for lower states, in our DFT code, 2 runs (167 atoms): 40 to 49 s each on one H100."]}